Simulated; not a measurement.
{"formula": "YMnC2", "space_group": "P6_3/mmc", "property": "orbital make-up of the electronic states", "method": {"name": "r²SCAN, with Löwdin's projections of the states", "program": "our DFT code", "known_error": "In our tests on 61 crystals, our DFT code and VASP agreed within 0.05 eV on a centre and 1 point on a share nine times in ten, but another choice of orbitals often changes a share by 10 to 60% of itself, and typically moves a centre by 0.1 eV, or by 0.3 for an early metal's d and 0.7 for a metal's p."}, "notes": ["Our DFT code projects the states on free atoms' orbitals, made orthogonal by Löwdin's method, and our own script averages over energy, so counts and shares are approximate.", "A shell's centre is the mean energy of the middle 80% of its filled states, over all its element's atoms, and its marks are the means around their 10% and 90% points. Its count includes its share of the bonds, so a formally empty shell has one too.", "Energies are from the Fermi level, and states are counted down to −12 eV, or −17 for Y 4d and C 2p. A shell may have gaps between its marks, so its centre is a mean and needn't be a level. Weight in a distant band can pull a mark far out, and the centre too.", "Densities of states are of both spins, and are converged to about 5%, except beside narrow peaks and in dips. Those at the Fermi level are averaged over about 0.1 eV, so beside a steep edge they take in its tail.", "The rest of the states lies in shells that aren't named, such as most elements' outer s, or in no orbital, as between the atoms. Most metals' empty p shells aren't projected on, so their neighbours' counts and shares take in part of that weight.", "The d shell of Y is wide enough to take in part of the neighbours' states, so its weight in the filled states and at the Fermi level can be too high.", "The remaining notes are on the crystal's structure and ground state.", "r²SCAN can give a metal moments that are too large, or that the real one lacks, and can choose the wrong order."], "caution": "The crystal's structure or ground state is in some doubt; see the notes after the results.", "values": {"filled_shells": {"Y 4d": {"electrons_per_atom": 2.1, "centre_eV": -3.45, "lower_mark_eV": -9.2, "upper_mark_eV": -0.5}, "Mn 3d": {"electrons_per_atom": 5.5, "centre_eV": -2.75, "lower_mark_eV": -5.7, "upper_mark_eV": -1.0}, "C 2p": {"electrons_per_atom": 3.4, "centre_eV": -4.79, "lower_mark_eV": -9.5, "upper_mark_eV": -1.6}}, "states_at_the_fermi_level_per_eV_per_atom": 0.26, "mean_states_per_eV_per_atom_in_ranges_from_the_fermi_level": {"−1.5 to 0 eV": 0.36, "−0.3 to 0 eV": 0.32, "0 to 0.3 eV": 0.31, "0 to 1.5 eV": 0.34}, "shares_at_the_fermi_level_percent": {"Mn 3d": 43, "Y 4d": 31, "C 2p": 20, "the rest": 5}, "states_at_the_fermi_level_per_eV_per_atom_of_its_element": {"Y 4d": 0.33, "Mn 3d": 0.45, "C 2p": 0.1}}, "structure": {"cell": {"a": 3.492, "c": 9.368}, "sites": [["Y", "2a", 0, 0, 0], ["Mn", "2c", "1/3", "2/3", 0.25], ["C", "4f", "1/3", "2/3", 0.6722]], "relaxed_in": "r²SCAN", "starting_structure": "a guess, made by putting other elements into a known structure and scaling its cell"}, "ground_state": {"method": "r²SCAN", "program": "our DFT code", "energy_above_hull_meV_per_atom": 38, "magnetic_order": "antiferromagnetic"}, "notes_on_the_results": {"notes": ["Within 1.5 eV of the Fermi level the density of states, per eV and atom and averaged over about 0.1 eV, is highest (0.62) at the lower end of that range. Within 1.5 eV of the Fermi level it is lowest (0.24) at +0.50 eV.", "The remaining notes are on the crystal's structure and ground state.", "The crystal lies 38 meV per atom above another structure of this formula, one built by analogy with a form of YNiC₂, in space group Amm2."]}, "run_times": {"this_property": ["Our DFT code, r²SCAN single point with density of states (16 atoms, 432 k-points, 1,936-point k-mesh for the density of states, spin-polarised): 49 s on 16 vCPUs (Intel Xeon)."]}}